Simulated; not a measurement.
{"formula": "Cs2H4TeO6", "space_group": "C2/c", "property": "phonon spectrum", "method": {"name": "harmonic phonons by finite displacements in r²SCAN+rVV10", "program": "Our DFT code for the forces and phonopy 4.13 for the interpolation, with our own scripts for the force constants and sums", "known_error": "In our tests of r²SCAN, 11 of 136 crystals with a measured structure had an imaginary mode, and in 7 crystals whose lowest mode was at 20i to 73i cm⁻¹, VASP's lay within 9 cm⁻¹ of it."}, "notes": ["The force constants are from frozen waves at 6 distinct wavevectors, on a superlattice that is at least 14 Å across.", "The LO–TO splitting is from Born charges and ε∞ found by perturbation theory in our DFT code with r²SCAN.", "The zone's boundary is listed only where a wave doubles the cell.", "The dispersion's lines are in the reciprocal axes of the conventional cell, and run from Γ up to the wave that doubles the primitive cell. A point with * is interpolated, which is least sure for the lowest branches, and can make a real mode imaginary. At ζ = 0 the longitudinal modes have their shift for that direction.", "A negative frequency is an imaginary one.", "Wavevectors q are in the reciprocal axes of the conventional cell. After ≡ comes the shortest equivalent one.", "The values leave out spin–orbit coupling.", "The remaining notes are on the crystal's structure and ground state.", "The gap in r²SCAN+rVV10 is typically 20 to 30% too narrow, by our tests."], "caution": "Some of these results are doubtful; see the notes after them.", "structure": {"cell": {"a": 7.248, "b": 12.221, "c": 9.012, "beta": 98.9}, "sites": [["Cs", "4e", 0, 0.1347, 0.25], ["Cs", "4e", 0, 0.8052, 0.25], ["H", "8f", 0.0396, 0.3779, 0.0262], ["H", "8f", 0.2028, 0.4569, 0.4876], ["Te", "4e", 0, 0.4793, 0.25], ["O", "8f", 0.0923, 0.3596, 0.1324], ["O", "8f", 0.0991, 0.4168, 0.6315], ["O", "8f", 0.2406, 0.4688, 0.3866]], "relaxed_in": "r²SCAN+rVV10", "starting_structure": "a guess, made by putting other elements into another crystal's structure, and relaxing or resizing it with learned potentials"}, "values": {"has_imaginary_modes": true, "most_imaginary_frequency_cm-1": -34, "most_imaginary_at": "Γ", "highest_frequency_cm-1": 3225, "optical_frequencies_at_gamma_cm-1": [-34, 32, 39, 47, 47, 47, 78, 80, 81, 82, 99, 99, 104, 106, 119, 143, 153, 168, 174, 190, 196, 228, 240, 265, 274, 292, 320, 321, 322, 327, 340, 348, 357, 358, 380, 412, 415, 426, 445, 509, 518, 520, 522, 551, 558, 560, 565, 655, 683, 687, 709, 726, 743, 853, 865, 871, 875, 964, 966, 1236, 1246, 1247, 1254, 1335, 1356, 1373, 1378, 2994, 2995, 2998, 2999, 3065, 3083, 3085, 3225], "frequencies_at_zone_boundary_cm-1": {"q = (0, 0, 1/2)": [7, 7, 24, 24, 29, 29, 43, 43, 79, 79, 82, 82, 94, 94, 107, 107, 114, 114, 119, 119, 167, 167, 208, 208, 238, 238, 280, 280, 292, 292, 328, 328, 330, 330, 369, 369, 389, 389, 402, 402, 438, 438, 514, 514, 523, 523, 561, 561, 562, 562, 684, 684, 704, 704, 735, 735, 859, 859, 873, 873, 966, 966, 1238, 1238, 1253, 1253, 1346, 1346, 1376, 1376, 2990, 2990, 3003, 3003, 3076, 3076, 3219, 3219], "q = (1, 0, 0) ≡ (0, 1, 0)": [14, 15, 36, 39, 41, 44, 56, 61, 61, 64, 65, 79, 93, 94, 97, 102, 109, 121, 143, 153, 168, 173, 186, 195, 219, 237, 265, 273, 291, 319, 322, 328, 331, 340, 357, 358, 366, 380, 417, 420, 422, 445, 506, 522, 525, 526, 552, 559, 570, 570, 655, 682, 688, 712, 727, 745, 853, 865, 885, 897, 961, 961, 1237, 1246, 1248, 1256, 1336, 1358, 1372, 1377, 2996, 2996, 2998, 2999, 3064, 3084, 3092, 3186], "q = (1/2, 1/2, 0)": [15, 23, 35, 39, 40, 44, 58, 63, 63, 67, 70, 78, 90, 93, 94, 106, 108, 117, 143, 153, 166, 174, 186, 196, 218, 234, 263, 276, 297, 318, 322, 330, 331, 343, 350, 360, 366, 380, 415, 421, 423, 444, 509, 518, 525, 532, 554, 558, 565, 569, 660, 683, 687, 710, 727, 744, 858, 866, 874, 892, 960, 967, 1234, 1246, 1247, 1263, 1337, 1356, 1373, 1377, 2995, 2995, 3002, 3003, 3066, 3085, 3086, 3190], "q = (1/2, 1/2, 1/2)": [27, 32, 33, 35, 46, 48, 63, 63, 67, 69, 80, 82, 90, 96, 99, 107, 114, 116, 117, 117, 166, 168, 201, 202, 232, 232, 280, 283, 286, 287, 326, 330, 335, 338, 363, 364, 384, 385, 406, 406, 437, 437, 515, 519, 520, 528, 554, 564, 564, 569, 674, 675, 700, 702, 735, 736, 861, 864, 874, 890, 961, 967, 1236, 1240, 1253, 1259, 1348, 1348, 1375, 1376, 2990, 2991, 3005, 3007, 3076, 3080, 3152, 3152], "q = (1, 0, 1/2) ≡ (0, 1, 1/2)": [27, 27, 34, 34, 49, 49, 60, 60, 62, 62, 83, 83, 89, 89, 109, 109, 114, 114, 118, 118, 166, 166, 204, 204, 233, 233, 279, 279, 287, 287, 328, 328, 340, 340, 361, 361, 385, 385, 404, 404, 438, 438, 515, 515, 524, 524, 558, 558, 570, 570, 672, 672, 702, 702, 736, 736, 859, 859, 889, 889, 961, 961, 1238, 1238, 1255, 1255, 1348, 1348, 1375, 1375, 2992, 2992, 3003, 3003, 3081, 3081, 3150, 3150]}, "dispersion_cm-1": {"(ζ, 0, 0)": {"ζ = 0": [-34, 0, 0, 0, 32, 39, 47, 47, 47, 78, 80, 81, 82, 99, 99, 106, 119, 131, 143, 153, 168, 174, 190, 196, 228, 240, 265, 274, 300, 320, 321, 322, 328, 341, 348, 358, 368, 380, 412, 418, 426, 445, 509, 518, 520, 528, 558, 560, 565, 568, 661, 683, 687, 709, 726, 743, 860, 865, 871, 884, 964, 966, 1236, 1246, 1247, 1263, 1337, 1356, 1373, 1378, 2994, 2995, 2999, 3005, 3065, 3085, 3085, 3225], "ζ = 1/2*": [19, 21, 38, 38, 40, 41, 52, 64, 64, 72, 73, 79, 83, 92, 101, 105, 107, 116, 143, 152, 166, 173, 186, 196, 218, 234, 264, 276, 297, 318, 323, 327, 331, 342, 351, 359, 368, 380, 415, 421, 423, 444, 511, 514, 528, 532, 554, 561, 564, 566, 661, 683, 687, 710, 727, 744, 859, 866, 877, 886, 962, 966, 1234, 1244, 1249, 1263, 1337, 1356, 1373, 1377, 2995, 2995, 3001, 3004, 3066, 3084, 3088, 3190], "ζ = 1": [14, 15, 36, 39, 41, 44, 56, 61, 61, 64, 65, 79, 93, 94, 97, 102, 109, 121, 143, 153, 168, 173, 186, 195, 219, 237, 265, 273, 291, 319, 322, 328, 331, 340, 357, 358, 366, 380, 417, 420, 422, 445, 506, 522, 525, 526, 552, 559, 570, 570, 655, 682, 688, 712, 727, 745, 853, 865, 885, 897, 961, 961, 1237, 1246, 1248, 1256, 1336, 1358, 1372, 1377, 2996, 2996, 2998, 2999, 3064, 3084, 3092, 3186]}, "(0, ζ, 0)": {"ζ = 0": [-34, 0, 0, 0, 32, 39, 47, 47, 47, 78, 80, 81, 82, 99, 104, 106, 119, 127, 143, 153, 169, 174, 190, 196, 228, 240, 265, 274, 292, 321, 322, 326, 327, 341, 356, 357, 358, 381, 415, 421, 426, 445, 509, 518, 522, 522, 551, 560, 565, 574, 655, 683, 687, 713, 726, 743, 853, 865, 875, 896, 964, 966, 1236, 1247, 1249, 1254, 1335, 1358, 1373, 1378, 2995, 2996, 2998, 2999, 3065, 3083, 3085, 3225], "ζ = 1/2*": [-24, 12, 26, 35, 41, 46, 50, 52, 59, 69, 70, 74, 75, 98, 106, 107, 119, 120, 143, 153, 168, 173, 188, 195, 224, 238, 265, 274, 292, 320, 322, 327, 329, 341, 356, 357, 363, 380, 416, 421, 424, 445, 507, 520, 523, 525, 552, 560, 567, 572, 655, 682, 687, 713, 727, 744, 853, 865, 880, 896, 962, 964, 1236, 1246, 1249, 1255, 1336, 1358, 1373, 1377, 2996, 2996, 2998, 2999, 3064, 3083, 3088, 3206], "ζ = 1": [14, 15, 36, 39, 41, 44, 56, 61, 61, 64, 65, 79, 93, 94, 97, 102, 109, 121, 143, 153, 168, 173, 186, 195, 219, 237, 265, 273, 291, 319, 322, 328, 331, 340, 357, 358, 366, 380, 417, 420, 422, 445, 506, 522, 525, 526, 552, 559, 570, 570, 655, 682, 688, 712, 727, 745, 853, 865, 885, 897, 961, 961, 1237, 1246, 1248, 1256, 1336, 1358, 1372, 1377, 2996, 2996, 2998, 2999, 3064, 3084, 3092, 3186]}, "(0, 0, ζ)": {"ζ = 0": [-34, 0, 0, 0, 32, 39, 47, 47, 58, 78, 80, 81, 82, 99, 99, 105, 106, 119, 143, 153, 168, 189, 190, 196, 228, 240, 265, 274, 297, 320, 321, 322, 341, 347, 348, 358, 380, 382, 412, 415, 426, 445, 509, 518, 520, 523, 558, 560, 565, 565, 683, 687, 697, 709, 726, 743, 853, 865, 871, 876, 964, 966, 1236, 1246, 1247, 1254, 1337, 1356, 1373, 1378, 2994, 2995, 2999, 3002, 3065, 3085, 3213, 3225], "ζ = 1/4*": [-27, 11, 13, 27, 31, 36, 42, 47, 70, 78, 80, 81, 82, 98, 104, 104, 106, 114, 134, 142, 164, 177, 200, 207, 229, 243, 271, 276, 292, 311, 323, 325, 334, 337, 358, 368, 381, 387, 405, 411, 431, 443, 511, 516, 521, 523, 559, 561, 564, 564, 683, 685, 699, 707, 729, 741, 855, 863, 871, 875, 964, 966, 1236, 1241, 1250, 1254, 1339, 1353, 1374, 1378, 2992, 2993, 3001, 3003, 3068, 3083, 3214, 3223], "ζ = 1/2": [7, 7, 24, 24, 29, 29, 43, 43, 79, 79, 82, 82, 94, 94, 107, 107, 114, 114, 119, 119, 167, 167, 208, 208, 238, 238, 280, 280, 292, 292, 328, 328, 330, 330, 369, 369, 389, 389, 402, 402, 438, 438, 514, 514, 523, 523, 561, 561, 562, 562, 684, 684, 704, 704, 735, 735, 859, 859, 873, 873, 966, 966, 1238, 1238, 1253, 1253, 1346, 1346, 1376, 1376, 2990, 2990, 3003, 3003, 3076, 3076, 3219, 3219]}}, "density_of_states": {"bin_width_cm-1": 200, "percent_of_modes": [29, 19, 15, 8, 8, 0, 10, 0, 0, 0, 0, 0, 0, 0, 3, 7, 0], "percent_imaginary": 0.4}, "mean_frequency_cm-1": null, "zero_point_energy_meV_per_atom": null, "vibrational_entropy_J_per_K_mol_atoms": null, "isochoric_heat_capacity_J_per_K_mol_atoms": null}, "ground_state": {"method": "r²SCAN+rVV10", "program": "our DFT code", "energy_above_hull_meV_per_atom": 0, "magnetic_order": "none"}, "notes_on_the_results": {"notes": ["There are imaginary modes at 1 of the 6 wavevectors that were calculated. The lowest calculated mode is 34i cm⁻¹ at Γ. It has 80% of its kinetic energy on Cs and 18% on O. Cs moves furthest. So the crystal would distort at 0 K, unless zero-point motion prevents it. Heat can make such a structure stable, which harmonic phonons can't show.", "The optical frequencies at Γ are without the shift of the longitudinal modes, which takes none above the highest.", "The sums over the modes don't count as values, since they need every mode to be real. With every imaginary mode, which is 0.4% of all, taken as a real one of the same size, the sums over the zone give a mean frequency of 733 cm⁻¹, a zero-point energy of 136.3 meV per atom, and at 298 K an entropy of 20.2 and a heat capacity of 15.1 J/(K·mol of atoms). The lowest gap in the spectrum runs from 153 to 163 cm⁻¹."]}, "run_times": {"this_property": ["Our DFT code, r²SCAN+rVV10 single point (26 atoms, 24 k-points): 21 s on 4 vCPUs (Intel Xeon).", "Our DFT code, r²SCAN+rVV10 single point, 181 runs: from 5 s (26 atoms, 24 k-points) to 34 s (52 atoms, 12 k-points) on 16 vCPUs, summing to 45 min.", "Our DFT code, r²SCAN DFPT permittivity and Born charges with their ground state (26 atoms, 24 k-points, further k-points of its own for the field's response): 26 s on 16 vCPUs (Intel Xeon).", "phonopy, phonon spectrum and thermal properties from given force constants (26 atoms): 8 s on 4 vCPUs (AMD EPYC).", "phonopy, phonon density of states from given force constants (26 atoms): 6 s on 4 vCPUs (Intel Xeon).", "phonopy, phonon dispersion from given force constants (26 atoms): 2 s on 4 vCPUs (AMD EPYC).", "Together these used 12 vCPU-hours."]}}